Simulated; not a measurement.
{"formula": "La2YB10O19", "space_group": "C2", "property": "orbital make-up of the electronic states", "method": {"name": "r²SCAN, with Löwdin's projections of the states", "program": "our DFT code", "known_error": "In our tests on 61 crystals, our DFT code and VASP agreed within 0.05 eV on a centre and 1 point on a share nine times in ten, but another choice of orbitals often changes a share by 10 to 60% of itself, and typically moves a centre by 0.1 eV, or by 0.3 for an early metal's d and 0.7 for a metal's p."}, "notes": ["Our DFT code projects the states on free atoms' orbitals, made orthogonal by Löwdin's method, and our own script averages over energy, so counts and shares are approximate.", "A shell's centre is the mean energy of the middle 80% of its filled states, over all its element's atoms, and its marks are the means around their 10% and 90% points. Its count includes its share of the bonds, so a formally empty shell has one too.", "Energies are from the Fermi level, and states are counted down to −12 eV. A shell may have gaps between its marks, so its centre is a mean and needn't be a level. Weight in a distant band can pull a mark far out, and the centre too.", "Densities of states are of both spins, and are converged to about 5%, except beside narrow peaks and in dips. Those at the Fermi level are averaged over about 0.1 eV, so beside a steep edge they take in its tail.", "The rest of the states lies in shells that aren't named, such as most elements' outer s, or in no orbital, as between the atoms. Most metals' empty p shells aren't projected on, so their neighbours' counts and shares take in part of that weight.", "The d shells of La and Y are wide enough to take in part of the neighbours' states, so their weight in the filled states and at the Fermi level can be too high.", "The f shell of La is empty in the free atom, so its count is mixed in from other states, and its weight in the filled states and at the Fermi level depends much on the projection.", "The remaining notes are on the crystal's structure and ground state.", "Without a U, r²SCAN can turn an insulating oxide or halide with moments into a metal.", "r²SCAN can give a metal moments that are too large, or that the real one lacks, and can choose the wrong order."], "caution": "Some of these results are doubtful; see the notes after them.", "values": {"filled_shells": {"La 5d": {"electrons_per_atom": 0.9, "centre_eV": -8.36, "lower_mark_eV": -10.6, "upper_mark_eV": -6.2}, "La 4f": {"electrons_per_atom": 0.3, "centre_eV": -3.24, "lower_mark_eV": -9.0, "upper_mark_eV": 0.0}, "Y 4d": {"electrons_per_atom": 1.2, "centre_eV": -5.82, "lower_mark_eV": -10.4, "upper_mark_eV": -0.1}, "B 2p": {"electrons_per_atom": 0.6, "centre_eV": -10.06, "lower_mark_eV": -11.5, "upper_mark_eV": -7.8}, "O 2p": {"electrons_per_atom": 4.0, "centre_eV": -8.27, "lower_mark_eV": -11.0, "upper_mark_eV": -6.5}}, "states_at_the_fermi_level_per_eV_per_atom": 0.18, "mean_states_per_eV_per_atom_in_ranges_from_the_fermi_level": {"−1.5 to 0 eV": 0.021, "−0.3 to 0 eV": 0.1, "0 to 0.3 eV": 0.32, "0 to 1.5 eV": 0.79}, "shares_at_the_fermi_level_percent": {"La 4f": 65, "Y 4d": 19, "La 5d": 6, "O 2p": 2, "B 2p": 2, "the rest": 6}, "states_at_the_fermi_level_per_eV_per_atom_of_its_element": {"La 5d": 0.16, "La 4f": 1.91, "Y 4d": 1.15, "B 2p": 0.011, "O 2p": 0.007}}, "structure": {"cell": {"a": 11.077, "b": 6.58, "c": 9.152, "beta": 91.1}, "sites": [["La", "4c", 0.1613, 0, 0.6399], ["Y", "2a", 0, 0.178, 0], ["B", "4c", 0.0407, 0.679, 0.3337], ["B", "4c", 0.068, 0.3107, 0.3753], ["B", "4c", 0.1121, 0.4412, 0.7715], ["B", "4c", 0.1768, 0.9937, 0.2934], ["B", "4c", 0.2376, 0.9883, 0.0284], ["O", "2b", 0, 0.2393, 0.5], ["O", "4c", 0.013, 0.2916, 0.7556], ["O", "4c", 0.0737, 0.8781, 0.3601], ["O", "4c", 0.0698, 0.6467, 0.7281], ["O", "4c", 0.1104, 0.5244, 0.3865], ["O", "4c", 0.1537, 0.0229, 0.1377], ["O", "4c", 0.1453, 0.4393, 0.9295], ["O", "4c", 0.1787, 0.1905, 0.3683], ["O", "4c", 0.1955, 0.014, 0.8921], ["O", "4c", 0.2133, 0.3803, 0.6823]], "relaxed_in": "r²SCAN", "starting_structure": "a guess, made by putting other elements into another crystal's structure, and relaxing or resizing it with learned potentials"}, "ground_state": {"method": "r²SCAN", "program": "our DFT code", "energy_above_hull_meV_per_atom": 66, "magnetic_order": "ferromagnetic", "kind_of_order_is_decided_in_this_method": false}, "notes_on_the_results": {"notes": ["What a shell has below the lowest energy that is counted, as in the 2s bands of N, O and F, is left out, so its count can be short. That limit may run through a band here, so the marks and centres of B 2p and O 2p may depend on it.", "Within 1.5 eV of the Fermi level the density of states, per eV and atom and averaged over about 0.1 eV, is highest (2.03) at +0.45 eV. It stays above half of that from +0.28 to +0.72 eV. Unaveraged, it is under 0.002, as in a gap or a very light band, from about −6.07 to −0.28 eV.", "The remaining notes are on the crystal's structure and ground state.", "The magnetic order is undecided, since the lowest states are too close to rank with confidence.", "The ground state's Fermi level lies about 0.3 eV above a gap of about 5.8 eV, with 1 electron between them for every 32 atoms. A functional without exact exchange, or a high symmetry, can spread out a carrier that the real crystal traps."]}, "run_times": {"this_property": ["Our DFT code, r²SCAN single point with density of states (32 atoms, 196 k-points, 1,008-point k-mesh for the density of states, spin-polarised): 6.2 min on 16 vCPUs (AMD EPYC)."]}}